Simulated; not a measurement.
{"series": "Local modes of Si_C–C_i in diamond, by charge", "what_changes": "the charge", "about": "These values are gathered from the members' own records, and the series may have further members that aren't given here. A pair of members is compared in the methods that have both. The methods disagree on it if two put it in opposite orders, each by more than any stated margin, and it's otherwise too close to tell if one is within that margin. Signs are counted likewise. A percentage is null where the mean size is within the margin. Agreement between methods doesn't show that they're right.", "quantities": [{"quantity": "the harmonic wavenumber of the highest local vibrational mode of the defect's light atoms and their neighbours, in cm⁻¹", "methods_and_checks": ["Plane-wave PAW DFT in VASP, by finite displacements, in cells of 64 to 224 sites. Each method relaxes the defect itself, on one fixed lattice. A mode counts as local only outside the host's phonon bands, so a defect with none may still vibrate faster than one whose mode lies in a gap between them. Another method's value is for the mode that is highest in r²SCAN, though it may not be that method's own highest. It's r²SCAN's value times their ratio, which may be from a smaller cell or fewer k-points. A small v is a vacancy. For modes of heavier atoms, r²SCAN passed a check against 45 measured lines in semiconductors, with none in an oxide. It found no mode for one. Its harmonic values of the rest were 2.0% off on average and 9% at worst, and its changes between defects in one host were 8% off, with the right sign in 269 of the 270 that were over 3%. HSE06 was about 2% off, and PBEsol and RPBE 3 to 4% too low."], "members": [{"member": "-2", "note": "In r²SCAN it lies 48% above the host's phonon bands. The light atom with the largest share is C (38%), which is nearest to C at 1.28 Å and C at 1.33 Å.", "r²SCAN": 1991.0, "HSE06": 2017.0, "PBEsol": 1962.0, "RPBE": 1968.0}, {"member": "+1", "note": "In r²SCAN it lies 40% above the host's phonon bands. The light atom with the largest share is C (50%), which is nearest to C at 1.30 Å and C at 1.36 Å.", "r²SCAN": 1887.0, "HSE06": 1896.0, "PBEsol": 1876.0, "RPBE": 1876.0}], "agreement": {"margin": 10.0, "all methods": {"on_each_member's_sign": {"agree": 2, "disagree": 0}, "on_each_pair's_order": {"agree": 1, "disagree": 0}}, "HSE06 against r²SCAN": {"on_each_member's_sign": {"agree": 2, "disagree": 0}, "on_each_pair's_order": {"agree": 1, "disagree": 0}, "mean_difference": 17.5, "mean_absolute_difference_as_percent_of_the_mean_size": 0.9, "mean_absolute_difference_in_changes_between_members_as_percent_of_their_mean_size": 16.3}, "PBEsol against r²SCAN": {"on_each_member's_sign": {"agree": 2, "disagree": 0}, "on_each_pair's_order": {"agree": 1, "disagree": 0}, "mean_difference": -20.0, "mean_absolute_difference_as_percent_of_the_mean_size": 1.0, "mean_absolute_difference_in_changes_between_members_as_percent_of_their_mean_size": 17.3}, "RPBE against r²SCAN": {"on_each_member's_sign": {"agree": 2, "disagree": 0}, "on_each_pair's_order": {"agree": 1, "disagree": 0}, "mean_difference": -17.0, "mean_absolute_difference_as_percent_of_the_mean_size": 0.9, "mean_absolute_difference_in_changes_between_members_as_percent_of_their_mean_size": 11.5}}}]}